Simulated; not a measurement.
{"formula": "Fr4TiSe4", "space_group": "I-42m", "property": "Bader charges", "method": {"name": "r²SCAN+rVV10, with Bader's analysis of the density", "program": "our DFT code", "known_error": "In our tests on over 100 crystals, our DFT code's and VASP's mean charges of an element differed by 0.01 e in the median, and by about 0.3 e at most, in perchlorates, where our DFT code's match a calculation with all the electrons."}, "notes": ["A Bader charge is not an oxidation state: in a salt it's usually smaller, and in an alloy it also counts how the atoms share the space.", "Our own script averages the atoms' charges, and gives any maximum of the density on a bond between two like atoms of a non-metal or metalloid to those atoms.", "The values leave out spin–orbit coupling.", "The remaining notes are on the crystal's structure and ground state.", "Nearly all the compounds of Fr from which the hull is built are copies of like elements' compounds, so a missing competing phase is likelier than usual.", "The gap in r²SCAN+rVV10 is typically 20 to 30% too narrow, by our tests.", "With spin–orbit coupling a gap in r²SCAN+rVV10 is usually too narrow, so it needn't be nearer the real one than the gap without."], "values": {"mean_charges_e": {"Fr": 0.79, "Ti": 1.66, "Se": -1.2}, "mean_basin_volumes_Å3": {"Fr": 45.6, "Ti": 10.7, "Se": 45.6}}, "structure": {"cell": {"a": 7.26, "c": 14.431}, "sites": [["Fr", "8i", 0.1948, 0.1948, 0.3547], ["Ti", "2a", 0, 0, 0], ["Se", "8i", 0.1899, 0.1899, 0.0974]], "relaxed_in": "r²SCAN+rVV10", "starting_structure": "a guess, made by putting other elements into another crystal's structure, with its cell estimated from like compounds, by learned potentials and a fit to DFT's volumes"}, "ground_state": {"method": "r²SCAN+rVV10", "program": "our DFT code", "energy_above_hull_meV_per_atom": 0, "magnetic_order": "none"}, "run_times": {"this_property": ["Our DFT code, r²SCAN+rVV10 single point with Bader charges (9 atoms, 5×5×5 k-mesh): 80 s on 4 vCPUs (Intel Xeon)."]}}